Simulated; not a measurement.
{"series": "Sn clusters on Ti(0001)", "what_changes": "the number of atoms", "about": "These values are gathered from the members' own records, and the series may have further members that aren't given here. A pair of members is compared in the methods that have both. The methods disagree on it if two put it in opposite orders, each by more than any stated margin, and it's otherwise too close to tell if one is within that margin. Signs are counted likewise. A percentage is null where the mean size is within the margin. Agreement between methods doesn't show that they're right.", "quantities": [{"quantity": "heaped less flat, for the whole cluster (positive if flat is lower), in eV", "methods_and_checks": ["Slab DFT in our DFT code, on the lowest flat and heaped clusters that a search with learned potentials and DFT found. Each semilocal method relaxed those, and any hybrid's or VASP's values are single points. A positive binding is a gain. One that breaks or much stretches a bond of the slab counts as reacted, and is used only where no other was found, or where most clusters react. A cluster is heaped if an atom sits on top of others, or stands over 1.2 Å above one and clearly further from the slab, so an upright one counts. Any other is called flat, and can be tilted, puckered or even three-dimensional. Either may be a saddle. This method missed our own marks against measurements. In r²SCAN+rVV10, dimers' binding on metals had a median error of 47% (0.09 eV; always guessing the measured median gives 34%), too strong in 6 of 14, with the right sign in 10 of 11 changes over 0.1 eV. Lone atoms' binding, nearly all on metals, had a median error of 26% (0.53 eV; always guessing the measured median gives 15%), too strong in 21 of 26, with the right sign in 48 of 62 changes over 0.1 eV. Whether the flat cluster of six is the lower gave the observed wetting in 50 of 59 pairs, and wrongly said 'wets' in 9 and 'does not wet' in 0, while guessing that metals alone are wetted gets 50. No nitride, silica or passivated face was among these. The search can miss a form's lowest cluster, and the slab, its mesh or a sheet's cell can be too small. A search of twice the effort from another seed, on 25 random pairs whose surface mostly stays intact, ended over 0.1 eV lower for 8 of 129 structures and as much higher for 1 (by at most 1.2 eV, or 11% of that one's binding against free atoms). It found 6 forms that the first hadn't, and missed 3. With a denser mesh (and a metal one layer thicker) or a wider sheet, the binding per atom of 12 clusters of four against free atoms moved by at most 0.09 eV (2%). Heaped less flat moved by at most 0.11 eV (10% of its mean size), but for one case whose new search missed the lowest heap, by 2.0 eV."], "members": [{"member": "2 atoms", "note": "Its own record lists doubts.", "PBEsol": 2.72, "r²SCAN+rVV10": 2.54, "RPBE": 2.33}, {"member": "4 atoms", "note": "Its own record lists doubts.", "PBEsol": 0.76, "r²SCAN+rVV10": 0.52, "RPBE": 0.57}, {"member": "5 atoms", "note": "Its own record lists doubts.", "PBEsol": 0.76, "r²SCAN+rVV10": 0.52, "RPBE": 0.54}, {"member": "6 atoms", "note": "Its own record lists doubts.", "PBEsol": 0.71, "r²SCAN+rVV10": 0.54, "RPBE": 0.58}], "agreement": {"margin": 0.05, "all methods": {"on_each_member's_sign": {"agree": 4, "disagree": 0}, "on_each_pair's_order": {"agree": 3, "disagree": 0, "too_close_to_tell": 3}}, "r²SCAN+rVV10 against PBEsol": {"on_each_member's_sign": {"agree": 4, "disagree": 0}, "on_each_pair's_order": {"agree": 3, "disagree": 0, "too_close_to_tell": 3}, "mean_difference": -0.208, "mean_absolute_difference_as_percent_of_the_mean_size": 16.8, "mean_absolute_difference_in_changes_between_members_as_percent_of_their_mean_size": 4.5}, "RPBE against PBEsol": {"on_each_member's_sign": {"agree": 4, "disagree": 0}, "on_each_pair's_order": {"agree": 3, "disagree": 0, "too_close_to_tell": 3}, "mean_difference": -0.233, "mean_absolute_difference_as_percent_of_the_mean_size": 18.8, "mean_absolute_difference_in_changes_between_members_as_percent_of_their_mean_size": 13.4}}}, {"quantity": "binding of the last atom, against a lone adatom, in eV", "methods_and_checks": ["Slab DFT in our DFT code, on the lowest flat and heaped clusters that a search with learned potentials and DFT found. Each semilocal method relaxed those, and any hybrid's or VASP's values are single points. A positive binding is a gain. One that breaks or much stretches a bond of the slab counts as reacted, and is used only where no other was found, or where most clusters react. A cluster is heaped if an atom sits on top of others, or stands over 1.2 Å above one and clearly further from the slab, so an upright one counts. Any other is called flat, and can be tilted, puckered or even three-dimensional. Either may be a saddle. This method missed our own marks against measurements. In r²SCAN+rVV10, dimers' binding on metals had a median error of 47% (0.09 eV; always guessing the measured median gives 34%), too strong in 6 of 14, with the right sign in 10 of 11 changes over 0.1 eV. Lone atoms' binding, nearly all on metals, had a median error of 26% (0.53 eV; always guessing the measured median gives 15%), too strong in 21 of 26, with the right sign in 48 of 62 changes over 0.1 eV. Whether the flat cluster of six is the lower gave the observed wetting in 50 of 59 pairs, and wrongly said 'wets' in 9 and 'does not wet' in 0, while guessing that metals alone are wetted gets 50. No nitride, silica or passivated face was among these. The search can miss a form's lowest cluster, and the slab, its mesh or a sheet's cell can be too small. A search of twice the effort from another seed, on 25 random pairs whose surface mostly stays intact, ended over 0.1 eV lower for 8 of 129 structures and as much higher for 1 (by at most 1.2 eV, or 11% of that one's binding against free atoms). It found 6 forms that the first hadn't, and missed 3. With a denser mesh (and a metal one layer thicker) or a wider sheet, the binding per atom of 12 clusters of four against free atoms moved by at most 0.09 eV (2%). Heaped less flat moved by at most 0.11 eV (10% of its mean size), but for one case whose new search missed the lowest heap, by 2.0 eV."], "members": [{"member": "2 atoms", "note": "Its own record lists doubts.", "PBEsol": 0.18, "r²SCAN+rVV10": 0.24, "RPBE": 0.08}, {"member": "3 atoms", "note": "Its own record lists doubts.", "PBEsol": 0.26, "r²SCAN+rVV10": 0.06, "RPBE": -0.01}, {"member": "4 atoms", "note": "Its own record lists doubts.", "PBEsol": 0.14, "r²SCAN+rVV10": 0.14, "RPBE": -0.02}, {"member": "5 atoms", "note": "Its own record lists doubts.", "PBEsol": 0.14, "r²SCAN+rVV10": 0.11, "RPBE": -0.02}, {"member": "6 atoms", "note": "Its own record lists doubts.", "PBEsol": 0.09, "r²SCAN+rVV10": 0.09, "RPBE": 0.01}], "agreement": {"margin": 0.05, "all methods": {"on_each_member's_sign": {"agree": 1, "disagree": 0, "too_close_to_tell": 4}, "on_each_pair's_order": {"agree": 1, "disagree": 2, "too_close_to_tell": 7}}, "r²SCAN+rVV10 against PBEsol": {"on_each_member's_sign": {"agree": 5, "disagree": 0}, "on_each_pair's_order": {"agree": 1, "disagree": 2, "too_close_to_tell": 7}, "mean_difference": -0.034, "mean_absolute_difference_as_percent_of_the_mean_size": 35.8, "mean_absolute_difference_in_changes_between_members_as_percent_of_their_mean_size": 144.7}, "RPBE against PBEsol": {"on_each_member's_sign": {"agree": 1, "disagree": 0, "too_close_to_tell": 4}, "on_each_pair's_order": {"agree": 1, "disagree": 1, "too_close_to_tell": 8}, "mean_difference": -0.154, "mean_absolute_difference_as_percent_of_the_mean_size": 95.1, "mean_absolute_difference_in_changes_between_members_as_percent_of_their_mean_size": 115.8}}}]}